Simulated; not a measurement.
{"formula": "YNi3Al2", "space_group": "P6/mmm", "property": "Bader charges", "method": {"name": "r²SCAN, with Bader's analysis of the density", "program": "our DFT code", "known_error": "In our tests on over 100 crystals, our DFT code's and VASP's mean charges of an element differed by 0.01 e in the median, and by about 0.3 e at most, in perchlorates, where our DFT code's match a calculation with all the electrons."}, "notes": ["Sites are numbered by element in the order of the structure's list, and are given only where an element's atoms differ by 0.05 e or more.", "A Bader charge is not an oxidation state: in a salt it's usually smaller, and in an alloy it also counts how the atoms share the space.", "Our own script averages the atoms' charges, and gives any maximum of the density on a bond between two like atoms of a non-metal or metalloid to those atoms.", "Electrons between the atoms, as in an electride, count as an atom's unless the density has a maximum there."], "structure": {"cell": {"a": 8.884, "c": 3.881}, "sites": [["Y", "1a", 0, 0, 0], ["Y", "2d", "1/3", "2/3", 0.5], ["Ni", "3f", 0.5, 0, 0], ["Ni", "6l", 0.1795, 0.359, 0], ["Al", "6k", 0.3168, 0, 0.5]], "relaxed_in": "r²SCAN", "starting_structure": "a guess, made by putting other elements into another crystal's structure, and relaxing or resizing it with learned potentials"}, "values": {"mean_charges_e": {"Y": 1.68, "Ni": -1.56, "Al": 1.5}, "charges_of_unlike_sites_e": {"Y1": 1.64, "Y2": 1.71, "Ni1": -1.1, "Ni2": -1.79}, "mean_basin_volumes_Å3": {"Y": 15.0, "Ni": 18.8, "Al": 8.5}}, "ground_state": {"method": "r²SCAN", "program": "our DFT code", "energy_above_hull_meV_per_atom": 0, "magnetic_order": "none"}, "run_times": {"this_property": ["Our DFT code, r²SCAN single point with Bader charges (18 atoms, 468 k-points): 33 s on 16 vCPUs (Intel Xeon)."]}}